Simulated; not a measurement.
{"subject": "Diffusion of the Al interstitial along the coincidence interface of RhAl(110) with O-terminated α-quartz SiO2(0001)", "series": ["Interstitials diffusing along the coincidence interface of RhAl(110) with O-terminated α-quartz SiO2(0001), in which the moving element changes", "Diffusion of the Al interstitial along interfaces of RhAl (CsCl type), in which the liner or cap changes"], "method": "Plane-wave PAW r²SCAN, at a cutoff of 540 eV, with no spin–orbit coupling, zero-point energy, tunnelling or entropy. The periodic cell has 224 sites and one defect, 8.4 Å from its images. Its size is fixed, as are the atoms at its second interface, 12.4 Å away through the RhAl and 11.0 Å on the other side. The perfect crystal's cell has 128 sites, and meshes that are about as dense. A learned potential proposed the defect's forms and the hops between them, some of several atoms at once, from 4.5 Å into the RhAl, where heights are negative, to 1.0 Å beyond the interface. An optimiser of ours then relaxed on r²SCAN's forces the forms that might be lowest, and the forms and saddles of the lowest routes, aiming at 0.03 eV/Å, on 3 k-points and with a Gaussian smearing of 0.25 eV. Those runs had no spin. Hops in which atoms pass from site to site in a ring round the cell, or that take an antisite about half its width from the rest of the defect, were left out. Each relaxed hop was traced from end to end, in steps that move no atom by more than about 1 Å, so a short one may have no points but its ends and its top. No frequencies were calculated. Each energy is a single point on 21 k-points, with a search for lower electronic states, extrapolated from a smearing of 0.15 eV. There the program solves a few k-points and interpolates to the rest, and the search's trials take a coarser mesh. The other methods are such single points on r²SCAN's deciding structures, on 21 k-points, scaled to their own volume of RhAl: PBEsol (510 eV, lengths × 0.9977) and RPBE (510 eV, lengths × 1.0142). Lengths, charges and moments are r²SCAN's. A route is a chain of hops that carries the defect on without end, at least partly along the named direction, and its migration barrier is its highest point over that defect's lowest form. Forms with Al on the other element's site, beside an extra atom of that, were sought too, and a barrier counts from one if it's lowest. Hops to them weren't sought systematically, though any that turned up count, and that atom wasn't followed away. The clean interface has the crystal's composition, and a strongly bound defect may mean that a real one doesn't. Each migration barrier counts from the lowest state in its own cell, so where the interface binds the mover it can have a higher one than the crystal and still carry more.", "known_errors": "In random cases without a gap, a second search, twice as hard and on another potential, changed the easiest direction's value by 0.03 eV on average (2% of the mean value), and by over 0.1 eV in 4 of 32, and the other direction's by 0.02 eV on average (1% of the mean value), and by over 0.1 eV in 3 of 32. In tests, mostly of metals' grain boundaries, a new search in a cell of about twice the area changed the easiest direction's value by 0.15 eV on average (8% of the mean value), and by over 0.1 eV in 7 of 12, and the other direction's by 0.13 eV on average (6% of the mean value), and by over 0.1 eV in 3 of 11. One ordered boundary or interface at 0 K isn't a real one, which is more disordered and has many routes.", "lab_check": "This sort missed its lab check, of activation energies along wires' interfaces. Differences between liners or caps were off by 0.39 eV, or 128% of their measured size. Real liners and caps are often amorphous, and ours are crystals.", "clean_interface": {"method": "r²SCAN", "surface_cells_of_wire_and_partner": [10, 6], "angle_between_their_shortest_lattice_vectors_deg": 0.0, "wire_strain_percent": 0, "partner_principal_strains_percent": [0.9, -1.1], "wire_thickness_A": 12.4, "partner_thickness_A": 11.0, "wire_atoms_in_a_full_layer": 20, "wire_atoms_added_at_the_interface": 2, "wires_outer_layers": [{"atoms": 2, "spacing_from_the_partners_first_layer_A": 0.04}, {"atoms": 20, "spacing_from_the_partners_first_layer_A": 2.06}], "pairs_across_the_interface": {"Al-O": {"shortest_A": 1.72, "within_2.24_A": {"pairs_per_nm2": 12.8, "mean_A": 1.83}}, "Al-Si": {"shortest_A": 2.69, "within_2.78_A": {"pairs_per_nm2": 0.8, "mean_A": 2.69}}, "Rh-O": {"shortest_A": 2.26, "within_2.5_A": {"pairs_per_nm2": 2.4, "mean_A": 2.31}}, "Rh-Si": {"shortest_A": 3.27}}, "work_of_parting_one_layer_within_the_wire_J_m2": 3.95, "partner": "Every layer of it has distorted, by 0.22 to 1.19 Å.", "found_by": "learned potentials' searches over translations and the number of the wire's formula units, with the lowest forms relaxed in r²SCAN. The orientation and termination were chosen, and the interface was kept sharp.", "antisites": "The clean interface already has Rh on a site of the crystal's Al (1.0 Å from the plane). Sites here are named by their atoms in the clean cell. So a guest or vacancy in such an atom's place is really on the other sublattice, and its binding includes that antisite's removal, while the other element in its place restores the crystal's order."}, "doubts": ["Some of these results are doubtful; see the notes after them."], "in_the_perfect_crystal": [{"defect": "the Al interstitial", "searched": {"PET-MAD": {"starts": 99, "forms": 3, "paths": 183}, "r²SCAN": {"forms": 2, "paths": 9, "further_tops_looked_at": 13}}, "forms": [{"form": "A", "atoms_between_sites": ["Al", "Al"], "Al_atom_farthest_off_a_site": {"neighbours_A": {"Rh": [2.2, 2.2, 2.67, 2.68, 2.68, 2.68], "Al": [2.2, 2.48, 2.48]}, "next_atom_beyond_those_A": 3.06, "Voronoi_volume_A3": 11.5, "from_the_nearest_Al_site_A": 1.1}, "host_atoms_well_off_their_sites": 2, "over_the_lowest_form_eV": {"r²SCAN": 0.0}}, {"form": "B", "atoms_between_sites": ["Al", "Rh"], "Al_atom_farthest_off_a_site": {"neighbours_A": {"Rh": [2.1, 2.37, 2.38], "Al": [2.31, 2.31]}, "next_atom_beyond_those_A": 2.74, "Voronoi_volume_A3": 11.7, "from_the_nearest_Al_site_A": 1.82, "Bader_charge_e": 1.65}, "host_atoms_well_off_their_sites": 2, "over_the_lowest_form_eV": {"r²SCAN": 0.0}}], "main_hops": [{"hop": 1, "between_forms": ["B", "A"], "atoms_that_move_A": [["Al", 1.03]], "Al_at_the_top": {"neighbours_A": {"Rh": [2.11, 2.28, 2.48], "Al": [2.21, 2.41, 2.55]}, "next_atom_beyond_those_A": 2.71, "Voronoi_volume_A3": 11.6}, "top_over_its_two_ends_eV": {"r²SCAN": [0.19, 0.19]}, "top_over_the_lowest_form_eV": {"r²SCAN": 0.19}}], "lowest_route_in_any_direction": {"hops_in_a_repeat": 4, "repeat_A": 4.21, "highest_hop": 1, "migration_barrier_eV": {"r²SCAN": 0.19, "PBEsol": 0.19, "RPBE": 0.18}}}], "at_the_interface": [{"defect": "the Al interstitial", "searched": {"PET-MAD": {"starts": 396, "paths": 335}, "r²SCAN": {"paths": 8, "further_tops_looked_at": 9}}, "main_hops": [{"hop": 1, "between_forms": ["A", "G"], "atoms_that_move_A": [["Al", 2.15], ["O", 1.13]], "Al_at_the_top": {"height_A": 0.85, "neighbours_A": {"O": [1.89, 1.99, 2.08, 2.28], "Rh": [2.36]}, "next_atom_beyond_those_A": 2.82, "Voronoi_volume_A3": 12.5, "Bader_charge_e": 2.41, "moment_muB": 0.0}, "top_over_its_two_ends_eV": {"r²SCAN": [1.38, 0.32]}, "top_over_the_lowest_form_eV": {"r²SCAN": 1.38}}, {"hop": 2, "between_forms": ["B", "H"], "atoms_that_move_A": [["Al", 1.78], ["O", 0.85]], "Al_at_the_top": {"height_A": 0.66, "neighbours_A": {"O": [1.92, 1.96]}, "next_atom_beyond_those_A": 2.31, "Voronoi_volume_A3": 13.3, "Bader_charge_e": 2.26}, "top": "Its higher end, as no barrier was found between the two.", "top_over_its_two_ends_eV": {"r²SCAN": [1.0, 0.0]}, "top_over_the_lowest_form_eV": {"r²SCAN": 1.48}}, {"hop": 3, "between_forms": ["A", "H"], "atoms_that_move_A": [["Al", 3.57], ["Al", 3.09], ["Si", 1.15], ["O", 0.98]], "Al_at_the_top": {"height_A": 0.69, "neighbours_A": {"O": [1.92, 1.97]}, "next_atom_beyond_those_A": 2.32, "Voronoi_volume_A3": 13.3, "Bader_charge_e": 2.26}, "top_over_its_two_ends_eV": {"r²SCAN": [1.64, 0.15]}, "top_over_the_lowest_form_eV": {"r²SCAN": 1.64}}, {"hop": 4, "between_forms": ["G", "E"], "atoms_that_move_A": [["Al", 2.45]], "Al_at_the_top": {"height_A": 0.6, "neighbours_A": {"O": [1.69, 1.76]}, "next_atom_beyond_those_A": 2.52, "Voronoi_volume_A3": 14.0, "Bader_charge_e": 2.11, "moment_muB": 0.0}, "top_over_its_two_ends_eV": {"r²SCAN": [0.65, 0.97]}, "top_over_the_lowest_form_eV": {"r²SCAN": 1.71}}, {"hop": 5, "between_forms": ["I", "B"], "atoms_that_move_A": [["Al", 1.71], ["O", 0.97], ["O", 0.96]], "Al_at_the_top": {"height_A": 0.67, "neighbours_A": {"O": [1.75, 1.79]}, "next_atom_beyond_those_A": 2.33, "Voronoi_volume_A3": 12.1, "Bader_charge_e": 2.38}, "top_over_its_two_ends_eV": {"r²SCAN": [0.07, 1.28]}, "top_over_the_lowest_form_eV": {"r²SCAN": 1.76}}, {"hop": 6, "between_forms": ["G", "I"], "atoms_that_move_A": [["Al", 3.75], ["Si", 1.04], ["O", 0.9], ["O", 0.87]], "Al_at_the_top": {"height_A": 0.75, "neighbours_A": {"O": [1.88, 1.99]}, "next_atom_beyond_those_A": 2.35, "Voronoi_volume_A3": 14.8, "Bader_charge_e": 2.06, "moment_muB": -0.0}}, {"hop": 7, "between_forms": ["C", "E"], "atoms_that_move_A": [["Al", 2.44], ["Si", 1.29], ["O", 1.28]], "Al_at_the_top": {"height_A": 0.68, "neighbours_A": {"O": [1.78, 1.81]}, "next_atom_beyond_those_A": 2.32, "Voronoi_volume_A3": 11.2, "Bader_charge_e": 2.29, "moment_muB": 0.0}, "top_over_its_two_ends_eV": {"r²SCAN": [1.52, 1.34]}, "top_over_the_lowest_form_eV": {"r²SCAN": 2.08}}, {"hop": 8, "between_forms": ["C", "A"], "atoms_that_move_A": [["Al", 3.86], ["Si", 1.33], ["O", 1.24]], "Al_at_the_top": {"height_A": 0.67, "neighbours_A": {"O": [1.72, 1.88, 1.89]}, "next_atom_beyond_those_A": 2.4, "Voronoi_volume_A3": 10.6, "Bader_charge_e": 2.39, "moment_muB": 0.0}}], "lowest_route_along_[001]": {"hops_in_a_repeat": 5, "repeat_A": {"[001]": 14.89, "[1-10]": 0.0}, "highest_hop": 6}, "lowest_route_along_[1-10]": {"hops_in_a_repeat": 4, "repeat_A": {"[001]": 0.0, "[1-10]": 8.43}, "highest_hop": 8}}], "no_result": "These searches give no migration barrier along the interface, since its energies there include the clean cell's own gain.", "notes_on_the_results": {"doubts": ["For the Al interstitial, at the interface: its highest hop along [001] moves 4 atoms at once, by 6.6 Å in all, in a cell only 8.4 Å wide, so its barrier may depend on that width.", "For the Al interstitial, at the interface: its highest hop along [1-10] moves 3 atoms at once, by 6.4 Å in all, in a cell only 8.4 Å wide, so its barrier may depend on that width."]}, "run_times": ["search for forms and paths on the learned potential PET-MAD (225 atoms): 13,994 s on 16 vCPUs (AMD EPYC).", "r²SCAN relaxations of forms, paths and saddles in the DFT code, 22 runs (225 atoms): 226 to 6,249 s each on 16 vCPUs (AMD EPYC, AMD EPYC 9755, Intel Xeon, Intel Xeon 6975P-C).", "search for forms and paths on the learned potential PET-MAD, 14 runs (129 to 225 atoms): 2 to 2,689 s each on 8 vCPUs (AMD EPYC, Intel Xeon).", "r²SCAN single point, with a search for lower electronic states, in the DFT code, 21 runs (129 to 225 atoms): 34 to 120 s each on one H100.", "PBEsol stresses of the perfect crystal, for its lattice, in the DFT code (2 atoms): 10 s on 16 vCPUs (AMD EPYC).", "PBEsol single point, with a search for lower electronic states, in the DFT code, 6 runs (129 to 225 atoms): 22 to 41 s each on one H100.", "RPBE stresses of the perfect crystal, for its lattice, in the DFT code (2 atoms): 8 s on 16 vCPUs (AMD EPYC).", "RPBE single point, with a search for lower electronic states, in the DFT code, 7 runs (129 to 225 atoms): 23 to 38 s each on one H100.", "PBEsol single point, with a search for lower electronic states, in the DFT code, 2 runs (128 to 224 atoms): 127 to 582 s each on 16 vCPUs (AMD EPYC).", "RPBE single point, with a search for lower electronic states, in the DFT code, in which at least one calculation stopped for want of memory (224 atoms): 576 s on 16 vCPUs (AMD EPYC).", "r²SCAN relaxations of forms, paths and saddles in the DFT code, 16 runs (129 atoms): 213 to 10,720 s each on 8 vCPUs (AMD EPYC, AMD EPYC 9755, Intel Xeon).", "r²SCAN single point, with a search for lower electronic states, in the DFT code (128 atoms): 35 s on one H200.", "RPBE single point, with a search for lower electronic states, in the DFT code (128 atoms): 123 s on 16 vCPUs (AMD EPYC)."]}